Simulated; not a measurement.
{"property": "binding of a point defect to a dislocation", "host": "Ta", "host_structure": "bcc", "dislocation": "1/2⟨111⟩ edge dislocation", "burgers_vector": "1/2⟨111⟩, 2.84 Å long", "line": "⟨112⟩", "glide_plane": "{110}", "defect": "Mn in place of Ta", "series": ["Substitutes for Ta, and its vacancy, at the 1/2⟨111⟩ edge dislocation in Ta, by defect", "Mn in place of Ta at the dislocations of Ta, by dislocation", "Substitutional Mn at the 1/2⟨111⟩ edge dislocation in bcc elements, by host"], "definition": "The defect's energy in the perfect crystal less that at its best place found at the core, each over the same cell without it, so that a positive value means attraction. The defect is defined by the atoms added and removed, and may take any shape.", "cell": "A periodic cell of 414 atoms, 8.0 Å long along the line, has two straight dislocations of opposite sign. Each lies 20 Å from the nearest other, and the cell was strained to cancel its mean normal stresses across the line, which leaves shear stresses of up to 0.3 GPa. One dislocation takes the defect.", "method": "Plane-wave PAW DFT in our DFT code, at 0 K, with no vibrations or spin–orbit coupling. Every run has a cutoff of 330 eV (the middle of its fade, and below the program's default for many elements), with our DFT code's larger frozen core for Ta, and Gaussian smearing of 0.25 eV. PBEsol relaxed the structures, at its own lattice. The values in r²SCAN and RPBE are single points on those, scaled to each one's own volume. Each supercell's energy follows our DFT code's search for lower electronic states, magnetic ones included. The reference is a perfect supercell of 216 atoms with the same length along the line. Forces are under 0.02 eV/Å, with the atoms over 11 Å across the line from the defect held, on a 1×1×2 k-mesh that is shifted by a quarter step. Half-shifted meshes of 2×2×8 and 3×3×8 in the two cells, run from the same moments with no new search, change PBEsol's binding by -0.01 eV, which is added to each method's value. They also decide between places within 0.08 eV.", "search": "At the core the learned potential PET-OMat made 47 relaxations, from unlike sites and from random leaps. DFT relaxed 5 structures: the lowest of those and some sites picked for their strain or bonding. The perfect crystal was searched likewise, with 1 in DFT.", "known_errors": "This kind of calculation narrowly missed its check against measurements. r²SCAN gave 9 of 13 bindings within a factor of 1.5 (median error 18%), while H in Al, N in Fe, O in Ta and Ag in Al were 36 to 70% too weak. Differences between like cases had 13 of 16 signs right, but a median error of 53%, where 50% was allowed. That covers only the hosts Al, Fe, Ni, Cu, Ag, Ta and W. In a test with embedded-atom potentials, this cell bound a vacancy 8% more strongly in W and 2% more strongly in Fe than a cell over twice as wide. In 5 DFT repeats, a line at least half as long again changed the binding by 0.015 eV (3%) on average. In 11 random cases, a search twice as wide and from another seed changed none by over 0.03 eV (3%). On nine bindings in Al, Cu, Mo and W, eight of them in smaller cells, r²SCAN in VASP differed by 0.012 eV (2%) on average, and by at most 0.035 eV (9%). On 27 in Al, Nb and Ta it differed by 0.029 eV (4%) on average, and most for Fe, whose moments differed too: by 0.12 eV (14%) in Ta, and by 0.23 eV in Nb, where our DFT code found no binding. In 58 tests of r²SCAN, PBEsol and RPBE on small cells, these settings gave forces within 0.5% of those at 600 eV with the default cores.", "binding_energy_eV": {"PBEsol": 0.73, "r²SCAN": 0.71, "RPBE": 0.65}, "agreement": "All find attraction. They span 0.08 eV, or 11% of their mean size.", "by_place": {"about": "PBEsol's binding at each unlike place that it relaxed, on the relaxations' mesh, plus the finer meshes' change of the best place's binding. So the other rows can be 0.1 eV off.", "columns": ["x from the core's middle (Å)", "y", "the clean site's volume (% over the crystal's)", "nearest atoms", "binding (eV)"], "rows": [[-0.9, -0.9, -3.2, "8 Ta at 2.40–2.95 Å", 0.73], [-1.8, -0.8, -3.3, "8 Ta at 2.41–3.01 Å", 0.7], [0.0, -3.1, -3.8, "11 Ta at 2.58–3.22 Å", 0.36], [-14.5, 0.0, -0.3, "14 Ta at 2.72–3.31 Å", 0.04, "between the dislocations"], [0.5, 1.9, 11.5, "10 Ta at 2.62–3.27 Å", -0.71]]}, "structures_in_PBEsol": {"about": "Of the main states. Atoms are given in Å from the guest, with z along the line, and at the core y normal to {110}. The crystal's nearest neighbours are 2.84 Å apart. A Löwdin charge depends on its basis, and suits only a comparison of the two places.", "clean_core": {"atoms_unlike_the_crystal's_by_common_neighbour_analysis_in_8.04_ang_of_line": {"other": 13}}, "at_the_core": {"ang_from_the_core's_middle": 1.3, "side": "the extra half-plane's (compressed)", "clean_site's_Voronoi_volume_percent_over_the_crystal's": -3.2, "nearest_atoms": "8 Ta at 2.40–2.95 Å", "ang_off_its_site": 0.22, "host_atoms_that_moved_over_0.3_bonds": 0, "Lowdin_charge_e": 0.34, "moment_added_to_the_cell_muB": 0.0, "atoms": ["Mn 0.00 0.00 0.00", "Ta 2.38 0.28 0.14", "Ta -2.38 0.38 -0.05", "Ta 0.85 -2.14 -1.26", "Ta -0.89 -2.12 1.34", "Ta -0.83 0.16 -2.69", "Ta 0.86 0.14 2.69", "Ta 0.24 2.50 1.30", "Ta -0.61 2.56 -1.33", "Ta 1.72 0.24 -2.57", "Ta -1.83 -2.14 -1.32", "Ta -1.69 0.29 2.61", "Ta 1.79 -2.20 1.40", "Ta 2.60 2.69 -1.30", "Ta -2.83 2.77 1.37"]}, "in_the_perfect_crystal": {"nearest_atoms": "14 Ta at 2.74–3.31 Å", "ang_off_its_site": 0.0, "host_atoms_that_moved_over_0.3_bonds": 0, "Lowdin_charge_e": 0.34, "moment_added_to_the_cell_muB": 0.0, "atoms": ["Mn 0.00 0.00 0.00", "Ta 0.91 -2.23 -1.30", "Ta -0.91 2.23 1.30", "Ta -0.91 -2.23 1.30", "Ta 2.74 0.00 -0.01", "Ta -2.74 0.00 0.01", "Ta 0.91 2.24 -1.30", "Ta 0.92 0.00 2.60", "Ta -0.92 0.00 -2.60", "Ta -1.90 -2.32 -1.35", "Ta 1.90 2.32 1.35", "Ta 1.90 -2.32 1.35", "Ta -1.90 2.33 -1.35", "Ta -1.89 0.00 2.71", "Ta 1.89 0.00 -2.71"]}}, "run_times": ["PBEsol relaxation of the host alone in the dipole's cell, with a search for lower electronic states, in our DFT code (414 atoms): 88 s on one H200.", "a search of a defect's sites and shapes, with the learned potential PET-OMat, 2 runs (216 to 414 atoms): 48 to 82 s each on 16 vCPUs (AMD EPYC, Intel Xeon).", "PBEsol relaxation of the defect in the dipole's cell, with a search for lower electronic states, in our DFT code, 5 runs (414 atoms): 75 to 94 s each on one H100.", "PBEsol single point of the host alone in the dipole's cell, on a finer mesh, in our DFT code (414 atoms): 34 s on one H100.", "PBEsol single point of the defect in the dipole's cell, on a finer mesh, in our DFT code, 2 runs (414 atoms): 34 to 36 s each on one H100.", "r²SCAN single point of the defect in the dipole's cell, with a search for lower electronic states, in our DFT code (414 atoms): 93 s on one H100.", "r²SCAN single point of the host alone in the dipole's cell, with a search for lower electronic states, in our DFT code (414 atoms): 118 s on one H100.", "RPBE single point of the defect in the dipole's cell, with a search for lower electronic states, in our DFT code (414 atoms): 75 s on one H100.", "RPBE single point of the host alone in the dipole's cell, with a search for lower electronic states, in our DFT code (414 atoms): 64 s on one H200.", "PBEsol relaxation of the host alone in the perfect supercell, with a search for lower electronic states, in our DFT code (216 atoms): 687 s on 16 vCPUs (AMD EPYC).", "PBEsol relaxation of the defect in the perfect supercell, with a search for lower electronic states, in our DFT code (216 atoms): 26 s on one H100.", "PBEsol single point of the host alone in the perfect supercell, on a finer mesh, in our DFT code (216 atoms): 20 s on one H200.", "PBEsol single point of the defect in the perfect supercell, on a finer mesh, in our DFT code (216 atoms): 23 s on one H100.", "r²SCAN single point of the defect in the perfect supercell, with a search for lower electronic states, in our DFT code (216 atoms): 41 s on one H100.", "r²SCAN single point of the host alone in the perfect supercell, with a search for lower electronic states, in our DFT code (216 atoms): 1,145 s on 16 vCPUs (AMD EPYC).", "RPBE single point of the defect in the perfect supercell, with a search for lower electronic states, in our DFT code (216 atoms): 22 s on one H100.", "RPBE single point of the host alone in the perfect supercell, with a search for lower electronic states, in our DFT code (216 atoms): 814 s on 16 vCPUs (AMD EPYC)."]}